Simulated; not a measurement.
{"formula": "Cs3CmF6", "space_group": "P2_1/c", "property": "magnetic ground state among collinear orders", "method": {"name": "r²SCAN", "program": "dft", "known_error": "On compounds of Ce, Yb and the actinides in our tests, it told rightly whether a magnet has a net moment or is an antiferromagnet in 29 of 41, and gave moments to 30 of 43 that have no magnetic order."}, "notes": ["The moments are spins alone, and a site's is that within a sphere whose radius is about 0.4 of its atom's shortest bond.", "The values with spin–orbit coupling rest on a further run, with no atom moved and the spins started along c. All the others leave it out.", "Nearly all the compounds of Cm from which the hull is built are copies of like elements' compounds, so a missing competing phase is likelier than usual.", "The gap of a halide in r²SCAN is typically 25 to 35% too narrow, by our tests.", "With spin–orbit coupling a gap in r²SCAN is usually too narrow, so it needn't be nearer the real one than the gap without."], "caution": "Some of these results are doubtful; see the notes after them.", "values": {"magnetic_order": "ferromagnetic", "kind_of_order_is_decided_in_this_method": false, "net_moment_μB_per_formula_unit": 7.0, "magnetisation_T": 0.33, "site_moments_μB": {"Cm": 6.36}, "with_spin_orbit": {"sizes_of_spin_moments_μB": {"Cm": 6.19}, "net_spin_moment_μB_per_formula_unit": 6.84}, "without_it_on_the_same_k_points": {"sizes_of_spin_moments_μB": {"Cm": 6.36}, "net_spin_moment_μB_per_formula_unit": 7.0}}, "structure": {"cell": {"a": 6.966, "b": 7.23, "c": 12.032, "beta": 124.87}, "sites": [["Cs", "2a", 0, 0, 0], ["Cs", "4e", 0.2306, 0.0463, 0.7466], ["Cm", "2d", 0.5, 0, 0.5], ["F", "4e", 0.1921, 0.1757, 0.4554], ["F", "4e", 0.2612, 0.7465, 0.4304], ["F", "4e", 0.3911, 0.0553, 0.2847]], "relaxed_in": "r²SCAN", "starting_structure": "a guess, made by putting other elements into another crystal's structure, with its cell estimated from like compounds, by learned potentials and a fit to DFT's volumes"}, "ground_state": {"method": "r²SCAN", "program": "dft", "energy_above_hull_meV_per_atom": 18}, "notes_on_the_results": {"notes": ["The lowest orders that were compared lie within 1 meV per magnetic atom of each other, so in this method the crystal would order only below about 10 K, if at all, unless other pairs of spins couple more strongly.", "The magnetic order is undecided, since the lowest states are too close to rank with confidence. One of them has opposed spins and no net moment, and the values are for another.", "This is the lowest state found from eight collinear starts. The gap depends on the order: in r²SCAN and on the same k-points, another state, with opposed spins and no net moment, has a gap that is 0.06 eV wider."]}}